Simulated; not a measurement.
{"formula": "CaB2Se6", "space_group": "Cmce", "property": "band gap", "method": {"name": "HSE06, without phonons or spin–orbit coupling, but for the values that name the coupling", "program": "dft", "known_error": "In our tests on 150 semiconductors to which it gave 1 to 4 eV, HSE06 missed the measured gap by 0.3 eV on average, and was up to about 1 eV too narrow in ionic ones."}, "notes": ["Coordinates of k are in the reciprocal axes of the conventional cell."], "values": {"band_gap_eV": 2.24, "gap_type": "direct", "valence_top_at": "zone-boundary point k = (1, 0, 0)", "conduction_bottom_at": "zone-boundary point k = (1, 0, 0)", "least_direct_gap_eV": 2.24, "band_gap_with_spin_orbit_eV": 2.24}, "structure": {"cell": {"a": 12.741, "b": 6.591, "c": 10.043}, "sites": [["Ca", "4a", 0, 0, 0], ["B", "8d", 0.3949, 0, 0], ["Se", "8f", 0, 0.0974, 0.3536], ["Se", "16g", 0.1886, 0.223, 0.5881]], "relaxed_in": "r²SCAN+rVV10", "starting_structure": "a guess, made by putting other elements into another crystal's structure, and relaxing or resizing it with learned potentials"}, "ground_state": {"method": "r²SCAN+rVV10", "program": "dft", "energy_above_hull_meV_per_atom": 55, "band_gap_eV": 1.6, "magnetic_order": "none"}, "notes_on_the_results": {"notes": ["Spin–orbit coupling doesn't change the gap in r²SCAN on this structure, and so is taken not to change HSE06's."]}, "run_times": {"this_property": ["HSE06 single point with band energies (18 atoms, 32 k-points, bands at 1 k-point): 33 s on 16 vCPUs (AMD EPYC).", "r²SCAN single point, 2 runs (18 atoms): 13 s (24 k-points) and 29 s (108 k-points) on 4 vCPUs (AMD EPYC).", "r²SCAN single point with band energies (18 atoms, 24 k-points, bands at 35 k-points): 12 s on 16 vCPUs (AMD EPYC).", "r²SCAN single point with band energies (18 atoms, 24 k-points, bands at 8 k-points): 17 s on 4 vCPUs (AMD EPYC).", "r²SCAN+SOC single point with band energies (18 atoms, 24 k-points, with a search for the band edges over many further k-points): 25 s on 16 vCPUs (AMD EPYC).", "Together these used 23 vCPU-minutes.", "Of these, the runs added for a study of the band edges with spin–orbit coupling (methods run: r²SCAN, r²SCAN+SOC) used 14 vCPU-minutes.", "A calculation may also rest on runs that weren't added for it."]}}